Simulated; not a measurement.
{"formula": "AuInCr4S8", "space_group": "F-43m", "property": "surface energy and band edges", "of": {"face": "(1 1 1)", "terminations": ["half a plane of Cr, with Au at 0.67 Å beneath it as cut", "half a plane of Cr, with In at 0.80 Å beneath it as cut"]}, "method": {"name": "r²SCAN on a slab, with HSE06 for the band edges that are marked so", "program": "dft", "known_error": "We haven't tested such a face's values against measurement."}, "notes": ["The slab was started in the crystal's magnetic order, and no other was tried at the face.", "The surface stress is rough: in our test on one face of a metal, it went from 0.8 to 1.9 N/m with the mesh and the thickness.", "The moments are sizes, for each element's outermost atoms, however deep those lie. Each is within a sphere whose radius is about 0.4 of its atom's shortest bond, so a change in that bond at the face changes the value by that alone.", "The cut leaves half of one plane on each side, and a face that ends in a whole plane can have very different values.", "The cut breaks 6.6 Cr–S (2.38 to 2.46 Å), 2.2 Au–S (2.45 Å) and 2.2 In–S (2.46 Å) bonds per nm², for the two new faces together.", "The slab's two sides differ, so its energy and stress are their means, and any pair of numbers is in the order of the terminations.", "The slab's atoms weren't shaken in DFT, so any distortion that orders the orbitals at the face may have been missed. In our tests with a U on six faces whose ions have a choice of orbitals, shaking lowered two surface energies, by 12 and 23%.", "The slab is bare and stoichiometric. A learned potential (PET-OMat) chose its cut and starting positions, from which r²SCAN relaxed it, with its middle held. A reconstruction may have been missed.", "The values leave out spin–orbit coupling.", "The remaining notes are on the crystal's structure and ground state.", "r²SCAN can choose the wrong magnetic order, or give one to a crystal that really has none."], "caution": "Some of these results are doubtful; see the notes after them.", "structure": {"cell": {"a": 10.216}, "sites": [["Au", "4a", 0, 0, 0], ["In", "4c", 0.25, 0.25, 0.25], ["Cr", "16e", 0.6288, 0.6288, 0.6288], ["S", "16e", 0.3891, 0.3891, 0.3891], ["S", "16e", 0.8614, 0.8614, 0.8614]], "relaxed_in": "r²SCAN", "starting_structure": "a guess, made by putting other elements into another crystal's structure, and relaxing or resizing it with learned potentials", "slab": {"atoms": 84, "thickness_A": 17.7, "surface_cell": {"a": 7.22, "b": 12.51, "gamma": 90.0}}}, "values": {"mean_surface_energy_J_per_m2": 0.87, "ionisation_energy_eV": null, "electron_affinity_eV": null, "mean_tensile_surface_stress_averaged_over_directions_N_per_m": -0.6, "outer_atoms_move_out_from_slab_middle_A": [{"Cr": -0.32}, {"Cr": -0.35}], "moment_within_spheres_of_topmost_atoms_μB": [{"Cr": 2.98}, {"Cr": 3.46}], "their_moment_within_spheres_in_the_crystal_μB": [{"Cr": 2.78}, {"Cr": 2.78}]}, "ground_state": {"method": "r²SCAN", "program": "dft", "energy_above_hull_meV_per_atom": 0, "magnetic_order": "ferromagnetic"}, "notes_on_the_results": {"notes": ["Those differ slightly, which adds to the error of any difference between the runs, and can by itself fail a check.", "Once relaxed, the slab seems to have an electric field inside, which tilts its levels from one face to the other. So its levels are unreliable, and aren't given as values.", "Relaxing moves In atoms by up to 1.7 Å, so the values are of a face that has rearranged, and may no longer end as it was cut.", "The slab has no gap. That may be because its faces have states of their own or charge passes between them, but also because its d or f electrons have filled other orbitals than in the crystal, so all its values are doubtful.", "Another cut of this face, which the learned potential puts about as low or lower, wasn't calculated to the end or failed a check.", "The remaining notes are on the crystal's structure and ground state.", "The gap depends on the magnetic order: on the k-points of the final runs in r²SCAN, an order with opposed spins at +5.5 meV per Cr has a gap about 0.8 eV wider than the given order's.", "Without a U, the gap in r²SCAN of a compound with moments on an open d shell can be several times too narrow."]}, "run_times": {"this_property": ["The learned potential PET-OMat, first guess at the structure, which DFT may not use (14 atoms): 10 s on 4 vCPUs (AMD EPYC).", "The learned potential PET-OMat, screening and relaxations of candidate slabs, 3 runs (at most 96 atoms): from 60 s (1 face) to 2.4 min (7 faces) on 16 vCPUs (Intel Xeon), summing to 5.0 min.", "r²SCAN single point, 27 runs (spin-polarised): from 26 s (42 atoms, 16 k-points, cell with vacuum) to 19 min (84 atoms, 40 k-points, cell with vacuum) on 16 vCPUs, summing to 99 min.", "r²SCAN single point, 4 runs (14 atoms, spin-polarised): from 38 s (96 k-points) to 98 s (176 k-points) on 4 vCPUs (AMD EPYC), summing to 4.2 min.", "r²SCAN relaxation in a fixed cell, 8 runs (spin-polarised, cell with vacuum): from 2.0 min (56 atoms, 8 k-points, 6 steps) to 14 min (84 atoms, 15 k-points, 12 steps) on 16 vCPUs (AMD EPYC), summing to 42 min.", "r²SCAN single point with band energies, 3 runs (84 atoms, spin-polarised, cell with vacuum): from 5.5 min (8 k-points, bands at 14 k-points) to 12 min (40 k-points, bands at 17 k-points) on 16 vCPUs (AMD EPYC), summing to 28 min.", "r²SCAN single point with band energies, 2 runs (14 atoms, bands at 1 k-point, spin-polarised): 9 s (3×3×3 k-mesh) and 13 s (4×4×4 k-mesh) on 4 vCPUs (AMD EPYC).", "HSE06 single point, 4 runs (spin-polarised): from 28 s (14 atoms, 3×3×3 k-mesh) to 13 min (56 atoms, 6 k-points, cell with vacuum) on 16 vCPUs (AMD EPYC), summing to 31 min.", "PBEsol+U single point (14 atoms, 2×2×2 k-mesh, spin-polarised): 7 s on 4 vCPUs (AMD EPYC).", "HSE06 single point (14 atoms, 3×3×3 k-mesh, spin-polarised): 41 s on 16 vCPUs (AMD EPYC).", "Together these used 55 vCPU-hours.", "These runs were for 6 cuts of its faces together."]}}